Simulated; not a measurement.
{"series": "Wet etching by NH₂O⁻, with 3 further water molecules: Si(NH₂)₃ bound to SiH₃ through a bridge", "what_changes": "the bridge", "about": "These values are gathered from the members' own records, and the series may have further members that aren't given here. A pair of members is compared in the methods that have both. The methods disagree on it if two put it in opposite orders, each by more than any stated margin, and it's otherwise too close to tell if one is within that margin. Signs are counted likewise. A percentage is null where the mean size is within the margin. Agreement between methods doesn't show that they're right.", "quantities": [{"quantity": "the free-energy barrier at 25 °C, in kJ/mol, as the largest rise from the separate reactants, their complex or an intermediate", "methods_and_checks": ["Each cluster is a free molecule, whose name gives the bond that breaks after a dash, or as atoms 1 and 2 of its SMILES, and one step's rate isn't a film's etch rate. The functionals' values are def2-TZVPD single points by PySCF 2.15.1, in SMD water unless another continuum is named, on B3LYP-D4's structures, which a learned potential proposed, and with B3LYP-D4's vibrations. Any CCSD(T) is Psi4 1.11's DLPNO, with MP2's correction to the basis limit and ωB97M-V's solvation. The separate reactants are the cluster alone, and the etchant with its waters, each at 1 mol/L but for water, which is pure. Every method's barrier is along the path whose top is the lowest found by ωB97M-V, though it may start from a minimum beside that path, and every method's highest free energy is on that same path, which needn't be the lowest by the other methods. These calculations missed their check against measurements. ωB97M-V's barriers are 13 kJ/mol (17%) off on average for molecules in water, and order 49 of 53 clearly different pairs rightly, but its differences are about as far off as the measured ones are large. Against films' etch rates it's 27 kJ/mol (30%) off for Si, Ge and their compounds, and 44 (54%) too low for metals' oxides. It orders only 24 of 35 clear pairs of films rightly, and wrongly makes nitride faster than silica in dilute HF, and Ge slower than Si in H₂O₂."], "members": [{"member": "Si(NH₂)₃–NHSiH₃", "note": "Associative.", "ωB97M-V": 68.1, "PBE0-D3(BJ)": 67.4, "r²SCAN-D4": 63.0, "LC-ωPBE-D3(BJ)": 71.2, "ωB97M-V in C-PCM": 80.8}, {"member": "Si(NH₂)₃–N(SiH₃)₂", "note": "Associative.", "ωB97M-V": 64.8, "PBE0-D3(BJ)": 67.3, "r²SCAN-D4": 60.9, "LC-ωPBE-D3(BJ)": 75.8, "ωB97M-V in C-PCM": 66.0}], "agreement": {"margin": 4.0, "all methods": {"on_each_member's_sign": {"agree": 2, "disagree": 0}, "on_each_pair's_order": {"agree": 0, "disagree": 1}}, "PBE0-D3(BJ) against ωB97M-V": {"on_each_member's_sign": {"agree": 2, "disagree": 0}, "on_each_pair's_order": {"agree": 0, "disagree": 0, "too_close_to_tell": 1}, "mean_difference": 0.9, "mean_absolute_difference_as_percent_of_the_mean_size": 2.4, "mean_absolute_difference_in_changes_between_members_as_percent_of_their_mean_size": null}, "r²SCAN-D4 against ωB97M-V": {"on_each_member's_sign": {"agree": 2, "disagree": 0}, "on_each_pair's_order": {"agree": 0, "disagree": 0, "too_close_to_tell": 1}, "mean_difference": -4.5, "mean_absolute_difference_as_percent_of_the_mean_size": 6.8, "mean_absolute_difference_in_changes_between_members_as_percent_of_their_mean_size": null}, "LC-ωPBE-D3(BJ) against ωB97M-V": {"on_each_member's_sign": {"agree": 2, "disagree": 0}, "on_each_pair's_order": {"agree": 0, "disagree": 0, "too_close_to_tell": 1}, "mean_difference": 7.05, "mean_absolute_difference_as_percent_of_the_mean_size": 10.6, "mean_absolute_difference_in_changes_between_members_as_percent_of_their_mean_size": null}, "ωB97M-V in C-PCM against ωB97M-V": {"on_each_member's_sign": {"agree": 2, "disagree": 0}, "on_each_pair's_order": {"agree": 0, "disagree": 0, "too_close_to_tell": 1}, "mean_difference": 6.95, "mean_absolute_difference_as_percent_of_the_mean_size": 10.5, "mean_absolute_difference_in_changes_between_members_as_percent_of_their_mean_size": null}}}, {"quantity": "the path's highest free energy above the separate reactants at 25 °C, in kJ/mol", "methods_and_checks": ["Each cluster is a free molecule, whose name gives the bond that breaks after a dash, or as atoms 1 and 2 of its SMILES, and one step's rate isn't a film's etch rate. The functionals' values are def2-TZVPD single points by PySCF 2.15.1, in SMD water unless another continuum is named, on B3LYP-D4's structures, which a learned potential proposed, and with B3LYP-D4's vibrations. Any CCSD(T) is Psi4 1.11's DLPNO, with MP2's correction to the basis limit and ωB97M-V's solvation. The separate reactants are the cluster alone, and the etchant with its waters, each at 1 mol/L but for water, which is pure. Every method's barrier is along the path whose top is the lowest found by ωB97M-V, though it may start from a minimum beside that path, and every method's highest free energy is on that same path, which needn't be the lowest by the other methods. These calculations missed their check against measurements. ωB97M-V's barriers are 13 kJ/mol (17%) off on average for molecules in water, and order 49 of 53 clearly different pairs rightly, but its differences are about as far off as the measured ones are large. Against films' etch rates it's 27 kJ/mol (30%) off for Si, Ge and their compounds, and 44 (54%) too low for metals' oxides. It orders only 24 of 35 clear pairs of films rightly, and wrongly makes nitride faster than silica in dilute HF, and Ge slower than Si in H₂O₂."], "members": [{"member": "Si(NH₂)₃–NHSiH₃", "ωB97M-V": 68.1, "PBE0-D3(BJ)": 67.4, "r²SCAN-D4": 63.0, "LC-ωPBE-D3(BJ)": 71.2, "ωB97M-V in C-PCM": 80.8}, {"member": "Si(NH₂)₃–N(SiH₃)₂", "ωB97M-V": 64.8, "PBE0-D3(BJ)": 67.3, "r²SCAN-D4": 60.9, "LC-ωPBE-D3(BJ)": 75.8, "ωB97M-V in C-PCM": 66.0}], "agreement": {"margin": 4.0, "all methods": {"on_each_member's_sign": {"agree": 2, "disagree": 0}, "on_each_pair's_order": {"agree": 0, "disagree": 1}}, "PBE0-D3(BJ) against ωB97M-V": {"on_each_member's_sign": {"agree": 2, "disagree": 0}, "on_each_pair's_order": {"agree": 0, "disagree": 0, "too_close_to_tell": 1}, "mean_difference": 0.9, "mean_absolute_difference_as_percent_of_the_mean_size": 2.4, "mean_absolute_difference_in_changes_between_members_as_percent_of_their_mean_size": null}, "r²SCAN-D4 against ωB97M-V": {"on_each_member's_sign": {"agree": 2, "disagree": 0}, "on_each_pair's_order": {"agree": 0, "disagree": 0, "too_close_to_tell": 1}, "mean_difference": -4.5, "mean_absolute_difference_as_percent_of_the_mean_size": 6.8, "mean_absolute_difference_in_changes_between_members_as_percent_of_their_mean_size": null}, "LC-ωPBE-D3(BJ) against ωB97M-V": {"on_each_member's_sign": {"agree": 2, "disagree": 0}, "on_each_pair's_order": {"agree": 0, "disagree": 0, "too_close_to_tell": 1}, "mean_difference": 7.05, "mean_absolute_difference_as_percent_of_the_mean_size": 10.6, "mean_absolute_difference_in_changes_between_members_as_percent_of_their_mean_size": null}, "ωB97M-V in C-PCM against ωB97M-V": {"on_each_member's_sign": {"agree": 2, "disagree": 0}, "on_each_pair's_order": {"agree": 0, "disagree": 0, "too_close_to_tell": 1}, "mean_difference": 6.95, "mean_absolute_difference_as_percent_of_the_mean_size": 10.5, "mean_absolute_difference_in_changes_between_members_as_percent_of_their_mean_size": null}}}]}